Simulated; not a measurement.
{"material": "C2/c Pd₅B₂(100) on Cmcm MgTi₂O₅(001)", "family": "metals on semiconductors and insulators", "design": {"substrate": "MgTi2O5", "film": "Pd5B2", "fit": 1}, "method": "One abrupt interface between two stoichiometric slabs in vacuum, at 0 K, with the film strained to the substrate. Indices are on the axes of each space group's standard setting. Each crystal was relaxed beforehand in r²SCAN+rVV10 in VASP. The learned potential PET-MAD ranked its faces and endings, and with D3 chose the arrangement, and but for magnetic metals and some other magnets set the film's thinning and inner displacements and each slab's far face, which DFT holds as they are. r²SCAN+rVV10 in our DFT code (PAW, 480 eV, dipole correction) relaxed up to 6 Å on each side of the interface, and the same atoms of each slab alone, for up to three pairs of endings. The values are those of the pair with the highest work of separation less the cost of its two cuts, which is the potential's less what the bare slabs gain in DFT. Band edges are those of the unstrained bulk crystals in HSE06, plus any spin–orbit shift from r²SCAN in VASP, lined up by the atoms' potentials in each slab's middle, and followed to the interface along any field there.", "check_against_measurements": {"summary": "The barriers were compared with published measurements on 249 pairs, whatever face was measured and with a pair's two barriers related by its measured gap, and were 0.45 eV off for electrons and 0.53 for holes (root mean square), with the largest misses on wide gaps. Their differences between two substrates under one metal beat predicting none, though for electrons only narrowly without the gaps of over 5 eV, but those between two metals on one substrate didn't: they were 0.44 eV off against 0.38, though 70% of those measured at 0.2 eV or more had the right sign. The works were compared with those of 62 pairs, mostly from liquid drops on ceramics or glass and then raised by 28% (the median by which the solid metals' calculated surface energies exceed their liquids' measured surface tensions), and were 0.76 J/m² too high on average, most of all on nitrides, SiC and diamond, and their differences were worse than predicting none (1.04 against 0.54 J/m²). The dipole is unchecked. Where two metals' barriers were calculated to differ by 0.65 eV or more, the measured difference was typically a third of that, so a ranking of metals is the calculation's, and may not hold in real contacts. The 25 electron barriers that were calculated at 0.6 eV or less, with 1.5 eV or more for holes, were 0.5 eV too low on average. About a fifth of the library was added after this comparison: most of its magnets, ordered alloys and semimetals, every crystal of over 24 atoms, and those with Pr, Nd or a noble gas. Eleven electron barriers with those metals, seven of them Cr's, were then 0.77 eV off, or 0.43 without Cr on BN, which was 2.2 eV too low. Three more were stopped unfinished.", "properties": {"electron barrier": {"bar": "missed, with an error in a change of substrate of 0.63 eV, against a bar of 0.40 and 1.31 for predicting no change", "least_change_taken_as_resolved": "0.65 eV"}, "hole barrier": {"bar": "missed, with an error in a change of substrate of 0.80 eV, against a bar of 0.40 and 1.71 for predicting no change", "least_change_taken_as_resolved": "0.8 eV"}}, "failed": {"a barrier's change between two metals on one substrate": "an error of 0.44 eV, against a bar of 0.40 and 0.38 for predicting no change", "work of separation": "an error in a change of 1.04 J/m², against a bar of 0.45 and 0.54 for predicting no change"}}, "known_limit": "Against measurements of liquid metals on crystals with a gap, this method's works of separation did worse than predicting no change. They are those of ideal, clean faces, and can be many times the measured ones, above all on diamond, SiC and nitrides. Our DFT code often warns that a k-mesh, which is shifted off Γ, lacks the crystal's symmetry. For 107 bulk crystals with that warning, the HSE06 gaps were within 0.1 eV of VASP's. Its effect on the slabs is untested.", "warnings": ["Nothing tests how far the two crystals would react in time, or whether this interface could be grown. Other faces, endings or oxygen contents can give very different values."], "substrate": {"formula": "MgTi2O5", "space_group": "Cmcm", "lattice_lengths_A": [3.732, 9.705, 9.969], "face": "(001)", "cells_in_the_ending": 1, "outer_planes_before_relaxing": "MgO, O at 1.4 Å, TiO at 1.8 Å", "on_the_relaxed_bare_face": "each element's outermost atom lies at a depth of 0.0 Å for O, 0.1 Å for Mg and 1.7 Å for Ti", "hse06_gap_eV": 4.45, "r2scan_rvv10_gap_without_spin_orbit_coupling_eV": 3.23, "spin_orbit_coupling_included": false, "bare_ionisation_energy_eV": 6.24, "bare_electron_affinity_eV": 1.79}, "film": {"formula": "Pd5B2", "space_group": "C2/c", "lattice_lengths_A": [12.818, 4.963, 5.477], "face": "(100)", "cells_in_the_ending": 1, "outer_planes_before_relaxing": "Pd₂B₂, Pd₂ at 1.5 Å, Pd₂ at 2.4 Å", "on_the_relaxed_bare_face": "each element's outermost atom lies at a depth of 0.0 Å for Pd and 0.4 Å for B", "note": "The lattice lengths are the unstrained crystal's, and the bare levels the strained film's.", "bare_work_function_eV": 4.88}, "fit": "2 cells of Pd₅B₂(100) on 3 of MgTi₂O₅(001), with [01-1] along [310], in 54.3 Å² and 152 atoms; the film is strained by +2.2% and −2.2% in the plane and +0.5% along its normal", "values": {"electron_barrier_eV": 1.07, "hole_barrier_eV": 3.38, "work_of_separation_J_per_m2": 1.36, "shortest_distance_across_A": 1.36, "interface_dipole_eV": 2.01}, "standard_errors": {}, "definitions": {"electron_barrier_eV": "The substrate's conduction edge less the Fermi level.", "hole_barrier_eV": "The Fermi level less the substrate's valence edge.", "work_of_separation_J_per_m2": "The energy to part the interface into two relaxed slabs, with the film still strained.", "shortest_distance_across_A": "The shortest distance between an atom of the substrate and one of the film.", "interface_dipole_eV": "How far joining raises the film's levels against the substrate's, from where a common vacuum level puts them."}, "search": ["the learned potential PET-MAD, with D3's dispersion, relaxed 96 placings of 6 pairs of endings, and has a work of separation of 1.45 J/m² for this one", "MgTi₂O₅ ends, before relaxing and in one cell of its face, in MgO, O at 1.4 Å, TiO at 1.8 Å", "Pd₅B₂ ends, before relaxing and in one cell of its face, in Pd₂B₂, Pd₂ at 1.5 Å, Pd₂ at 2.4 Å"], "other_endings": ["in the same DFT with Pd₅B₂ ending in Pd₂, Pd₂B₂ at 1.3 Å, Pd₂ at 2.7 Å, which ranks 0.08 J/m² behind: electron barrier 1.35 eV, hole barrier 3.10 eV, dipole +1.30 eV and work of separation 1.27 J/m², with a bare work function of 4.45 eV for Pd₅B₂ and Pd–O nearest across (its joined cell's furthest atom, of Pd, moved 0.28 Å)", "in the same DFT with Pd₅B₂ ending in Pd₂, Pd₂B₂ at 1.4 Å, Pd₂ at 2.7 Å, which ranks 0.13 J/m² behind: electron barrier 1.34 eV, hole barrier 3.11 eV, dipole +1.08 eV and work of separation 1.27 J/m², with a bare work function of 4.21 eV for Pd₅B₂ and Pd–O nearest across (its joined cell's furthest atom, of B, moved 0.25 Å)"], "bonding": "shortest distance across 1.36 Å (B–O, the film's atom first); contacts within 1.17 times their covalent radii and 0.7 Å of both atoms' shortest: B–O 1.8 per nm² at 1.36 Å, Pd–O 1.8 per nm² at 2.30 Å, Pd–Mg 9.2 per nm² at 2.83–3.16 Å", "structure": {"cell_A": [[5.597, 4.853, 0.0], [-5.597, 4.853, 0.0], [0.0, 0.0, 46.08]], "symbols": "O Ti O O Ti O Mg O O Ti O O Ti O Mg O O Ti O O Ti O Mg O O Ti O O Ti O Mg O O Ti O O Ti O Mg O O Ti O O Ti O Mg O O Ti O O Ti O Mg O O Ti O O Ti O Mg O O Ti O O Ti O Mg O O Ti O O Ti O Mg O O Ti O O Ti O Mg O O Ti O O Ti O Mg O Pd Pd Pd Pd B B Pd Pd Pd Pd B B Pd Pd Pd Pd Pd Pd B B Pd Pd Pd Pd B B Pd Pd Pd Pd Pd Pd B B Pd Pd Pd Pd B B Pd Pd Pd Pd Pd Pd B B Pd Pd Pd Pd B B Pd Pd", "substrate_atoms": 96, "positions_from_the_learned_potential_A": [[-0.0, 9.28, 7.13], [1.86, 6.07, 7.78], [0.0, 6.62, 7.61], [1.87, 7.88, 8.87], [-0.0, 8.33, 8.8], [1.86, 5.28, 9.42], [1.87, 6.78, 10.78], [0.0, 7.6, 10.73], [1.87, 5.31, 12.1], [-0.0, 8.41, 12.57], [1.87, 7.9, 12.61], [-0.0, 6.66, 13.86], [1.87, 6.15, 13.9], [0.0, 9.25, 14.37], [0.0, 7.8, 15.73], [1.87, 6.97, 15.73], [0.0, 9.25, 17.09], [1.87, 6.15, 17.55], [-0.0, 6.66, 17.6], [1.87, 7.9, 18.84], [-0.0, 8.41, 18.89], [1.87, 5.31, 19.35], [1.89, 6.75, 20.71], [0.0, 7.58, 20.76], [1.92, 5.31, 22.07], [-0.0, 8.32, 22.55], [1.89, 7.9, 22.62], [0.0, 6.67, 23.76], [1.89, 6.19, 23.89], [0.01, 9.27, 24.44], [-0.0, 7.74, 25.69], [1.85, 7.05, 25.58], [1.86, 4.43, 7.13], [-1.87, 6.07, 7.78], [1.87, 1.77, 7.61], [-1.87, 7.88, 8.87], [1.86, 3.48, 8.8], [-1.87, 5.28, 9.42], [-1.87, 6.78, 10.78], [1.87, 2.74, 10.73], [-1.87, 5.31, 12.1], [1.87, 3.56, 12.57], [-1.87, 7.9, 12.61], [1.87, 1.81, 13.86], [-1.87, 6.15, 13.9], [1.87, 4.4, 14.37], [1.87, 2.95, 15.73], [-1.87, 6.97, 15.73], [1.87, 4.4, 17.09], [-1.87, 6.15, 17.55], [1.87, 1.81, 17.6], [-1.87, 7.9, 18.84], [1.87, 3.56, 18.89], [-1.87, 5.31, 19.35], [-1.88, 6.75, 20.72], [1.87, 2.73, 20.73], [-1.92, 5.3, 22.08], [1.85, 3.59, 22.54], [-1.88, 7.9, 22.62], [1.81, 1.84, 23.88], [-1.9, 6.2, 23.94], [1.83, 4.44, 24.37], [1.98, 3.07, 25.71], [-1.85, 7.06, 25.57], [-1.87, 4.43, 7.13], [-0.0, 1.22, 7.78], [-1.87, 1.77, 7.61], [-0.0, 3.03, 8.87], [-1.87, 3.48, 8.8], [-0.0, 0.43, 9.42], [-0.0, 1.93, 10.78], [-1.87, 2.74, 10.73], [-0.0, 0.46, 12.1], [-1.87, 3.56, 12.57], [-0.0, 3.04, 12.61], [-1.87, 1.81, 13.86], [0.0, 1.29, 13.9], [-1.87, 4.4, 14.37], [-1.87, 2.95, 15.73], [0.0, 2.12, 15.73], [-1.87, 4.4, 17.09], [0.0, 1.29, 17.55], [-1.87, 1.81, 17.6], [-0.0, 3.04, 18.84], [-1.87, 3.56, 18.89], [-0.0, 0.46, 19.35], [-0.0, 1.91, 20.71], [-1.86, 2.74, 20.73], [0.0, 0.43, 22.1], [-1.85, 3.61, 22.54], [-0.0, 3.07, 22.57], [-1.8, 1.81, 23.9], [0.01, 1.24, 23.77], [-1.84, 4.43, 24.39], [-1.95, 2.96, 25.67], [0.02, 2.31, 25.86], [-0.01, 8.1, 38.94], [-2.81, 2.55, 38.95], [1.94, 4.94, 37.79], [-0.85, 0.86, 37.79], [3.89, 3.79, 37.67], [1.09, 6.86, 37.66], [-0.17, 8.06, 36.28], [-2.96, 2.6, 36.29], [3.53, 5.01, 35.35], [0.73, 5.64, 35.35], [-0.46, 9.21, 34.12], [2.34, 6.28, 34.11], [1.45, 3.34, 33.88], [-1.35, 2.45, 33.88], [0.67, 5.67, 32.65], [3.47, 4.96, 32.65], [2.66, 7.28, 31.38], [-0.17, 8.19, 31.36], [-1.01, 1.38, 31.19], [1.79, 4.32, 31.37], [0.57, 5.62, 30.0], [3.31, 4.9, 29.98], [-1.37, 2.39, 28.69], [1.37, 3.18, 28.59], [0.36, 6.5, 28.13], [3.14, 4.07, 28.03], [2.17, 5.74, 27.39], [5.03, 4.81, 27.66], [-0.01, 3.25, 38.94], [2.79, 2.55, 38.95], [-3.65, 4.94, 37.79], [-0.85, 5.71, 37.79], [-1.71, 3.79, 37.67], [1.09, 2.01, 37.66], [-0.17, 3.2, 36.28], [2.63, 2.6, 36.29], [-2.07, 5.01, 35.35], [0.73, 0.79, 35.35], [-0.46, 4.36, 34.12], [-3.26, 6.28, 34.11], [1.45, 8.19, 33.88], [-1.35, 7.31, 33.88], [0.67, 0.81, 32.65], [-2.13, 4.96, 32.65], [2.64, 2.41, 31.34], [-0.14, 3.3, 31.35], [-1.02, 6.28, 31.25], [-3.84, 4.34, 31.26], [0.65, 0.87, 29.97], [-2.19, 4.83, 30.0], [-1.44, 7.26, 28.83], [1.37, 8.1, 28.87], [0.14, 1.97, 27.18], [-2.46, 3.99, 28.06], [-3.46, 5.65, 27.53], [-0.62, 4.8, 27.52]], "relaxed_positions_A": [[-0.0, 9.28, 7.13], [1.86, 6.07, 7.78], [0.0, 6.62, 7.61], [1.87, 7.88, 8.87], [-0.0, 8.33, 8.8], [1.86, 5.28, 9.42], [1.87, 6.78, 10.78], [0.0, 7.6, 10.73], [1.87, 5.31, 12.1], [0.0, 8.41, 12.57], [1.87, 7.9, 12.61], [0.0, 6.66, 13.86], [1.87, 6.15, 13.9], [0.0, 9.25, 14.37], [0.0, 7.8, 15.73], [1.87, 6.97, 15.73], [0.0, 9.25, 17.09], [1.87, 6.15, 17.55], [0.0, 6.66, 17.6], [1.87, 7.9, 18.84], [0.0, 8.41, 18.89], [1.87, 5.31, 19.35], [1.89, 6.76, 20.71], [0.0, 7.6, 20.74], [1.93, 5.3, 22.06], [0.0, 8.34, 22.56], [1.89, 7.9, 22.6], [0.01, 6.66, 23.74], [1.89, 6.19, 23.88], [0.02, 9.26, 24.41], [0.01, 7.73, 25.71], [1.86, 7.03, 25.56], [1.86, 4.43, 7.13], [-1.87, 6.07, 7.78], [1.87, 1.77, 7.61], [-1.87, 7.88, 8.87], [1.86, 3.48, 8.8], [-1.87, 5.28, 9.42], [-1.87, 6.78, 10.78], [1.87, 2.74, 10.73], [-1.87, 5.31, 12.1], [1.87, 3.56, 12.57], [-1.87, 7.9, 12.61], [1.87, 1.81, 13.86], [-1.87, 6.15, 13.9], [1.87, 4.4, 14.37], [1.87, 2.95, 15.73], [-1.87, 6.97, 15.73], [1.87, 4.4, 17.09], [-1.87, 6.15, 17.55], [1.87, 1.81, 17.6], [-1.87, 7.9, 18.84], [1.87, 3.56, 18.89], [-1.87, 5.31, 19.35], [-1.88, 6.76, 20.72], [1.87, 2.74, 20.71], [-1.91, 5.3, 22.06], [1.86, 3.59, 22.54], [-1.87, 7.9, 22.6], [1.82, 1.83, 23.85], [-1.89, 6.2, 23.93], [1.83, 4.43, 24.35], [1.99, 3.06, 25.7], [-1.85, 7.06, 25.55], [-1.87, 4.43, 7.13], [-0.0, 1.22, 7.78], [-1.87, 1.77, 7.61], [-0.0, 3.03, 8.87], [-1.87, 3.48, 8.8], [-0.0, 0.43, 9.42], [-0.0, 1.93, 10.78], [-1.87, 2.74, 10.73], [0.0, 0.46, 12.1], [-1.87, 3.56, 12.57], [0.0, 3.04, 12.61], [-1.87, 1.81, 13.86], [0.0, 1.29, 13.9], [-1.87, 4.4, 14.37], [-1.87, 2.95, 15.73], [0.0, 2.12, 15.73], [-1.87, 4.4, 17.09], [0.0, 1.29, 17.55], [-1.87, 1.81, 17.6], [0.0, 3.04, 18.84], [-1.87, 3.56, 18.89], [0.0, 0.46, 19.35], [-0.0, 1.92, 20.71], [-1.86, 2.75, 20.71], [0.0, 0.43, 22.09], [-1.85, 3.61, 22.54], [0.0, 3.08, 22.55], [-1.8, 1.81, 23.87], [0.02, 1.24, 23.78], [-1.84, 4.42, 24.38], [-1.94, 2.96, 25.65], [0.02, 2.29, 25.84], [-0.08, 8.08, 38.96], [-2.88, 2.52, 38.96], [1.87, 4.91, 37.8], [-0.92, 0.84, 37.8], [3.82, 3.76, 37.68], [1.02, 6.84, 37.68], [-0.24, 8.03, 36.3], [-3.03, 2.57, 36.3], [3.46, 4.98, 35.36], [0.66, 5.62, 35.36], [-0.53, 9.19, 34.13], [2.27, 6.26, 34.12], [1.38, 3.31, 33.89], [-1.42, 2.43, 33.89], [0.6, 5.64, 32.66], [3.4, 4.94, 32.66], [2.62, 7.28, 31.39], [-0.21, 8.16, 31.38], [-1.06, 1.36, 31.21], [1.73, 4.3, 31.37], [0.53, 5.61, 29.99], [3.26, 4.92, 29.98], [-1.35, 2.42, 28.71], [1.36, 3.17, 28.56], [0.33, 6.53, 28.13], [3.13, 4.07, 28.03], [2.17, 5.78, 27.46], [5.04, 4.8, 27.71], [-0.08, 3.23, 38.96], [2.72, 2.52, 38.96], [-3.72, 4.91, 37.8], [-0.92, 5.69, 37.8], [-1.78, 3.76, 37.68], [1.02, 1.98, 37.68], [-0.24, 3.18, 36.3], [2.56, 2.57, 36.3], [-2.14, 4.98, 35.36], [0.66, 0.77, 35.36], [-0.53, 4.33, 34.13], [-3.33, 6.26, 34.12], [1.38, 8.17, 33.89], [-1.42, 7.28, 33.89], [0.6, 0.79, 32.66], [-2.2, 4.94, 32.66], [2.61, 2.4, 31.33], [-0.18, 3.28, 31.35], [-1.07, 6.24, 31.28], [-3.88, 4.34, 31.25], [0.62, 0.86, 29.99], [-2.22, 4.84, 29.98], [-1.46, 7.3, 28.86], [1.37, 8.11, 28.92], [0.13, 1.93, 27.15], [-2.48, 3.95, 28.04], [-3.49, 5.65, 27.56], [-0.63, 4.83, 27.54]], "largest_force_eV_per_A": 0.02}, "run_times": ["structure search with the learned potential PET-MAD and D3 (152 atoms): 494 s on 16 vCPUs (AMD EPYC).", "r²SCAN+rVV10 potentials and edges of a bulk crystal in our DFT code (16 atoms): 15 s on 16 vCPUs (Intel Xeon).", "HSE06 band edges of a bulk crystal in our DFT code (16 atoms): 21 s on 16 vCPUs (Intel Xeon).", "r²SCAN+rVV10 relaxation of a slab in our DFT code, 7 runs (56 to 152 atoms): 54 to 519 s each on 16 vCPUs (AMD EPYC, Intel Xeon).", "r²SCAN+rVV10 single point of a slab in our DFT code, 7 runs (56 to 152 atoms): 32 to 747 s each on 16 vCPUs (AMD EPYC, Intel Xeon)."]}